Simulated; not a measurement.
{"material": "Fd-3m Ge(100) on P4₂/nmc Zn₃P₂(001)", "family": "junctions of semiconductors and insulators", "design": {"substrate": "Zn3P2", "film": "Ge", "fit": 1}, "method": "One abrupt interface between two stoichiometric slabs in vacuum, at 0 K, with the film strained to the substrate. Indices are on the axes of each space group's standard setting. Each crystal was relaxed beforehand in r²SCAN+rVV10 in VASP. The learned potential PET-MAD ranked its faces and endings, and with D3 chose the arrangement, and but for magnetic metals and some other magnets set the film's thinning and inner displacements and each slab's far face, which DFT holds as they are. r²SCAN+rVV10 in our DFT code (PAW, 480 eV, dipole correction) relaxed up to 6 Å on each side of the interface, and the same atoms of each slab alone, for up to three pairs of endings. The values are those of the pair with the highest work of separation less the cost of its two cuts, which is the potential's less what the bare slabs gain in DFT. Band edges are those of the unstrained bulk crystals in HSE06, plus any spin–orbit shift from r²SCAN in VASP, lined up by the atoms' potentials in each slab's middle, and followed to the interface along any field there.", "check_against_measurements": {"summary": "The valence offsets were compared with published measurements on 103 pairs, whatever face was measured, and the conduction offsets on 40, many of them derived from measured gaps. They were 0.91 and 0.93 eV off (root mean square). Half of the valence offsets were within 0.38 eV, but 19 missed by over 1 eV, and the worst by 3.9 eV. Sorted afterwards, those with a face that is said to be made neutral by a partly filled plane, or with a warning of a field, did no better than predicting no change, and those with a gap of over 6 eV were about 1.2 eV off. The work and the dipole are unchecked. About a fifth of the library was added after this comparison: most of its magnets, ordered alloys and semimetals, every crystal of over 24 atoms, and those with Pr, Nd or a noble gas.", "properties": {"valence offset": {"bar": "missed, with a mean error in a change of 0.92 eV, against a bar of 0.35 and 1.76 for predicting no change", "least_change_taken_as_resolved": "0.95 eV"}, "conduction offset": {"bar": "missed, with a mean error in a change of 0.70 eV, against a bar of 0.35 and 1.42 for predicting no change", "least_change_taken_as_resolved": "0.95 eV"}}}, "known_limit": "Our DFT code often warns that a k-mesh, which is shifted off Γ, lacks the crystal's symmetry. For 107 bulk crystals with that warning, the HSE06 gaps were within 0.1 eV of VASP's. Its effect on the slabs is untested.", "warnings": ["Only those faces of Zn₃P₂ that have small cells were tried, so it may have one of lower energy.", "Nothing tests how far the two crystals would react in time, or whether this interface could be grown. Other faces, endings or oxygen contents can give very different values."], "caution": "Some of these results are doubtful; see the notes after them.", "substrate": {"formula": "Zn3P2", "space_group": "P4_2/nmc", "lattice_lengths_A": [7.996, 7.996, 11.306], "face": "(001)", "cells_in_the_ending": 1, "outer_planes_before_relaxing": "P₂, Zn₂ at 1.2 Å, Zn₄ at 1.6 Å, P₄ at 2.9 Å (the cut goes through a plane of P₄, and leaves it partly filled, with P₂)", "on_the_relaxed_bare_face": "each element's outermost atom lies at a depth of 0.0 Å for P and 0.5 Å for Zn", "hse06_gap_eV": 1.17, "r2scan_rvv10_gap_without_spin_orbit_coupling_eV": 0.67, "spin_orbit_coupling_included": true, "bare_ionisation_energy_eV": 4.8, "bare_electron_affinity_eV": 3.63}, "film": {"formula": "Ge", "space_group": "Fd-3m", "lattice_lengths_A": [5.658, 5.658, 5.658], "face": "(100)", "cells_in_the_ending": 1, "outer_planes_before_relaxing": "Ge, Ge at 1.4 Å, Ge at 2.8 Å", "note": "The lattice lengths are the unstrained crystal's, and the bare levels the strained film's.", "hse06_gap_eV": 0.67, "r2scan_rvv10_gap_without_spin_orbit_coupling_eV": 0.44, "spin_orbit_coupling_included": true, "bare_ionisation_energy_eV": 4.61, "bare_electron_affinity_eV": 3.94}, "fit": "4 cells of Ge(100) on 1 of Zn₃P₂(001), with [011] along [100], in 63.9 Å² and 152 atoms; the film is strained by −0.1% and −0.1% in the plane and +0.1% along its normal", "values": {"valence_offset_eV": 0.86, "conduction_offset_eV": 0.36, "work_of_separation_J_per_m2": 1.41, "shortest_distance_across_A": 2.38, "interface_dipole_eV": 0.67, "alignment": "staggered (type II), with the lower conduction edge in Zn₃P₂ and the higher valence edge in Ge"}, "standard_errors": {}, "definitions": {"valence_offset_eV": "The film's valence edge less the substrate's.", "conduction_offset_eV": "The film's conduction edge less the substrate's.", "work_of_separation_J_per_m2": "The energy to part the interface into two relaxed slabs, with the film still strained.", "shortest_distance_across_A": "The shortest distance between an atom of the substrate and one of the film.", "interface_dipole_eV": "How far joining raises the film's levels against the substrate's, from where a common vacuum level puts them."}, "search": ["the learned potential PET-MAD, with D3's dispersion, relaxed 32 placings of 2 pairs of endings, and has a work of separation of 1.53 J/m² for this one", "Zn₃P₂ ends, before relaxing and in one cell of its face, in P₂, Zn₂ at 1.2 Å, Zn₄ at 1.6 Å, P₄ at 2.9 Å (the cut goes through a plane of P₄, and leaves it partly filled, with P₂)", "Ge ends, before relaxing and in one cell of its face, in Ge, Ge at 1.4 Å, Ge at 2.8 Å", "the far face of Ge, away from the interface, is capped with hydrogen, which the count of atoms includes"], "other_endings": ["in the same DFT with Zn₃P₂ ending in Zn₂, P₂ at 1.2 Å, Zn₄ at 2.7 Å (the cut goes through a plane of P₄, and leaves it partly filled, with P₂), which ranks 0.73 J/m² behind: valence offset +0.34 eV, conduction offset −0.16 eV, dipole +0.30 eV and work of separation 0.70 J/m², with a bare ionisation energy of 4.65 eV for Zn₃P₂ and Ge–Zn nearest across (its joined cell's furthest atom, of Zn, moved 1.32 Å; less sure, for next to no gap in the joined cell, a rearranged joined cell and a rearranged bare slab)"], "bonding": "shortest distance across 2.38 Å (Ge–P, the film's atom first); contacts within 1.17 times their covalent radii and 0.7 Å of both atoms' shortest: Ge–P 6.3 per nm² at 2.38–2.39 Å, Ge–Zn 6.3 per nm² at 2.42–2.44 Å", "structure": {"cell_A": [[7.996, 0.0, 0.0], [0.0, 7.996, 0.0], [0.0, 0.0, 60.48]], "symbols": "P P Zn Zn Zn Zn Zn Zn P P P P Zn Zn Zn Zn Zn Zn P P P P Zn Zn Zn Zn Zn Zn P P P P Zn Zn Zn Zn Zn Zn P P P P Zn Zn Zn Zn Zn Zn P P P P Zn Zn Zn Zn Zn Zn P P P P Zn Zn Zn Zn Zn Zn P P P P Zn Zn Zn Zn Zn Zn P P Ge Ge Ge Ge Ge Ge Ge Ge Ge Ge Ge Ge Ge Ge Ge Ge H H Ge Ge Ge Ge Ge Ge Ge Ge Ge Ge Ge Ge Ge Ge Ge Ge H H Ge Ge Ge Ge Ge Ge Ge Ge Ge Ge Ge Ge Ge Ge Ge Ge H H Ge Ge Ge Ge Ge Ge Ge Ge Ge Ge Ge Ge Ge Ge Ge Ge H H", "substrate_atoms": 80, "positions_from_the_learned_potential_A": [[7.99, 0.0, 7.34], [7.99, 4.0, 7.48], [7.98, 6.02, 8.47], [7.96, 1.98, 8.47], [1.62, 0.01, 9.12], [6.36, 0.0, 9.12], [6.42, 4.0, 9.33], [1.56, 4.0, 9.32], [5.98, 1.95, 10.38], [2.01, 1.95, 10.37], [2.01, 6.05, 10.37], [5.98, 6.04, 10.38], [3.99, 5.74, 11.59], [3.99, 2.25, 11.6], [0.0, 2.23, 11.67], [0.0, 5.76, 11.67], [6.02, 7.99, 12.04], [1.98, 7.99, 12.04], [4.0, 0.0, 13.14], [4.0, 4.0, 13.16], [0.0, 0.0, 13.23], [0.0, 4.0, 13.25], [5.97, 4.0, 14.36], [2.02, 4.0, 14.36], [4.0, 1.74, 14.71], [4.0, 6.26, 14.71], [0.0, 6.26, 14.81], [0.0, 1.74, 14.81], [5.97, 2.03, 16.02], [2.03, 2.03, 16.02], [2.03, 5.97, 16.02], [5.97, 5.97, 16.02], [6.26, 0.0, 17.23], [1.74, 0.0, 17.23], [1.74, 4.0, 17.33], [6.26, 4.0, 17.33], [4.0, 5.97, 17.68], [4.0, 2.02, 17.68], [4.0, 0.0, 18.79], [0.0, 0.0, 18.81], [4.0, 4.0, 18.88], [0.0, 4.0, 18.9], [0.0, 6.02, 20.02], [0.0, 1.97, 20.02], [2.26, 0.0, 20.37], [5.74, 0.0, 20.37], [5.74, 4.0, 20.47], [2.26, 4.0, 20.47], [6.03, 1.97, 21.67], [1.97, 1.97, 21.67], [1.97, 6.03, 21.67], [6.03, 6.03, 21.67], [4.0, 5.74, 22.88], [4.0, 2.26, 22.88], [0.0, 2.26, 22.98], [0.0, 5.74, 22.98], [6.02, 0.0, 23.33], [1.97, 0.0, 23.33], [4.0, 0.0, 24.45], [4.0, 4.0, 24.51], [8.0, 0.0, 24.49], [7.99, 4.0, 24.55], [5.99, 4.01, 25.7], [2.01, 4.01, 25.7], [4.0, 1.76, 26.0], [4.0, 6.24, 26.01], [7.99, 6.25, 26.02], [7.99, 1.77, 26.0], [6.03, 2.02, 27.33], [1.96, 2.01, 27.32], [1.97, 5.97, 27.33], [6.03, 5.97, 27.33], [6.48, 0.0, 28.51], [1.52, 7.99, 28.51], [1.56, 3.99, 28.58], [6.44, 3.99, 28.58], [3.99, 5.99, 28.81], [3.99, 2.02, 28.8], [3.99, 0.01, 29.98], [3.99, 4.0, 30.03], [7.99, 3.99, 52.19], [7.98, 1.99, 50.81], [5.98, 1.99, 49.4], [5.98, 3.99, 47.98], [7.98, 3.98, 46.56], [7.98, 5.98, 45.14], [5.98, 5.98, 43.73], [5.98, 3.98, 42.31], [7.98, 3.98, 40.89], [7.98, 1.98, 39.48], [5.98, 1.98, 38.06], [5.98, 3.98, 36.64], [7.98, 3.99, 35.25], [7.98, 1.98, 33.85], [6.04, 1.98, 32.39], [6.15, 3.99, 31.0], [6.81, 3.99, 53.14], [1.2, 3.98, 53.12], [7.99, 7.99, 52.19], [7.98, 5.99, 50.81], [5.98, 5.99, 49.4], [5.98, 7.99, 47.98], [7.98, 7.98, 46.56], [7.98, 1.98, 45.14], [5.98, 1.98, 43.73], [5.98, 7.98, 42.31], [7.98, 7.98, 40.89], [7.98, 5.98, 39.48], [5.98, 5.98, 38.06], [5.98, 7.98, 36.64], [7.98, 7.98, 35.25], [7.99, 5.99, 33.85], [6.04, 6.0, 32.39], [6.15, 7.99, 30.95], [6.81, 7.99, 53.14], [1.2, 7.98, 53.12], [4.0, 3.99, 52.19], [3.98, 1.99, 50.81], [1.98, 1.99, 49.4], [1.98, 3.99, 47.98], [3.98, 3.98, 46.56], [3.98, 5.98, 45.14], [1.98, 5.98, 43.73], [1.98, 3.98, 42.31], [3.98, 3.98, 40.89], [3.98, 1.98, 39.48], [1.98, 1.98, 38.06], [1.98, 3.98, 36.64], [3.98, 3.99, 35.2], [3.99, 1.98, 33.76], [1.94, 1.98, 32.39], [1.82, 3.99, 30.99], [2.81, 3.99, 53.14], [5.19, 3.98, 53.12], [4.0, 7.99, 52.19], [3.98, 5.99, 50.81], [1.98, 5.99, 49.4], [1.98, 7.99, 47.98], [3.98, 7.98, 46.56], [3.98, 1.98, 45.14], [1.98, 1.98, 43.73], [1.98, 7.98, 42.31], [3.98, 7.98, 40.89], [3.98, 5.98, 39.48], [1.98, 5.98, 38.06], [1.98, 7.98, 36.64], [3.98, 7.98, 35.21], [3.99, 5.99, 33.76], [1.94, 6.0, 32.39], [1.83, 7.99, 30.95], [2.81, 7.99, 53.14], [5.19, 7.98, 53.12]], "relaxed_positions_A": [[7.99, 0.0, 7.34], [7.99, 4.0, 7.48], [7.98, 6.02, 8.47], [7.96, 1.98, 8.47], [1.62, 0.01, 9.12], [6.36, 0.0, 9.12], [6.42, 4.0, 9.33], [1.56, 4.0, 9.32], [5.98, 1.95, 10.38], [2.01, 1.95, 10.37], [2.01, 6.05, 10.37], [5.98, 6.04, 10.38], [3.99, 5.74, 11.59], [3.99, 2.25, 11.6], [0.0, 2.23, 11.67], [0.0, 5.76, 11.67], [6.02, 7.99, 12.04], [1.98, 7.99, 12.04], [4.0, 0.0, 13.14], [4.0, 4.0, 13.16], [0.0, 0.0, 13.23], [0.0, 4.0, 13.25], [5.97, 4.0, 14.36], [2.02, 4.0, 14.36], [4.0, 1.74, 14.71], [4.0, 6.26, 14.71], [0.0, 6.26, 14.81], [0.0, 1.74, 14.81], [5.97, 2.03, 16.02], [2.03, 2.03, 16.02], [2.03, 5.97, 16.02], [5.97, 5.97, 16.02], [6.26, 0.0, 17.23], [1.74, 0.0, 17.23], [1.74, 4.0, 17.33], [6.26, 4.0, 17.33], [4.0, 5.97, 17.68], [4.0, 2.02, 17.68], [4.0, 0.0, 18.79], [0.0, 0.0, 18.81], [4.0, 4.0, 18.88], [0.0, 4.0, 18.9], [0.0, 6.02, 20.02], [0.0, 1.97, 20.02], [2.26, 0.0, 20.37], [5.74, 0.0, 20.37], [5.74, 4.0, 20.47], [2.26, 4.0, 20.47], [6.03, 1.97, 21.67], [1.97, 1.97, 21.67], [1.97, 6.03, 21.67], [6.03, 6.03, 21.67], [4.0, 5.74, 22.88], [4.0, 2.26, 22.88], [0.0, 2.26, 22.98], [0.0, 5.74, 22.98], [6.02, 0.0, 23.33], [1.97, 0.0, 23.33], [4.0, 0.0, 24.45], [4.0, 4.0, 24.5], [8.0, -0.0, 24.49], [7.99, 4.0, 24.54], [5.99, 4.0, 25.7], [2.01, 4.0, 25.7], [4.0, 1.74, 26.04], [4.0, 6.26, 26.04], [7.99, 6.24, 26.02], [7.99, 1.76, 26.02], [6.04, 2.01, 27.34], [1.95, 2.01, 27.34], [1.95, 5.98, 27.34], [6.04, 5.98, 27.35], [6.52, -0.0, 28.57], [1.47, 8.0, 28.56], [1.51, 3.99, 28.61], [6.49, 4.0, 28.62], [3.99, 5.98, 28.85], [3.99, 2.01, 28.85], [3.99, -0.0, 30.02], [3.99, 3.99, 30.06], [8.0, 4.0, 52.23], [7.99, 2.0, 50.86], [5.99, 2.0, 49.45], [5.99, 4.0, 48.02], [7.99, 3.99, 46.61], [7.99, 5.99, 45.19], [5.99, 5.99, 43.77], [5.99, 3.99, 42.36], [7.99, 3.99, 40.94], [7.99, 1.99, 39.52], [5.99, 1.99, 38.11], [5.99, 3.99, 36.69], [7.99, 3.99, 35.29], [7.99, 1.99, 33.9], [6.05, 1.99, 32.42], [6.18, 3.99, 31.02], [6.82, 4.0, 53.18], [1.2, 3.99, 53.17], [8.0, 8.0, 52.23], [7.99, 6.0, 50.86], [5.99, 6.0, 49.45], [5.99, 8.0, 48.02], [7.99, 7.99, 46.61], [7.99, 1.99, 45.19], [5.99, 1.99, 43.77], [5.99, 7.99, 42.36], [7.99, 7.99, 40.94], [7.99, 5.99, 39.52], [5.99, 5.99, 38.11], [5.99, 7.99, 36.69], [7.99, 7.99, 35.3], [7.99, 6.0, 33.9], [6.05, 6.0, 32.42], [6.16, 7.99, 30.98], [6.82, 8.0, 53.18], [1.2, 7.99, 53.17], [4.0, 4.0, 52.23], [3.99, 2.0, 50.86], [1.99, 2.0, 49.45], [1.99, 4.0, 48.02], [3.99, 3.99, 46.61], [3.99, 5.99, 45.19], [1.99, 5.99, 43.77], [1.99, 3.99, 42.36], [3.99, 3.99, 40.94], [3.99, 1.99, 39.52], [1.99, 1.99, 38.11], [1.99, 3.99, 36.69], [3.99, 3.99, 35.23], [3.99, 1.99, 33.79], [1.93, 1.99, 32.42], [1.8, 3.99, 31.01], [2.82, 4.0, 53.18], [5.2, 3.99, 53.17], [4.0, 8.0, 52.23], [3.99, 6.0, 50.86], [1.99, 6.0, 49.45], [1.99, 8.0, 48.02], [3.99, 7.99, 46.61], [3.99, 1.99, 45.19], [1.99, 1.99, 43.77], [1.99, 7.99, 42.36], [3.99, 7.99, 40.94], [3.99, 5.99, 39.52], [1.99, 5.99, 38.11], [1.99, 7.99, 36.69], [3.99, 7.99, 35.24], [3.99, 6.0, 33.79], [1.93, 6.0, 32.42], [1.82, 7.99, 30.98], [2.82, 8.0, 53.18], [5.2, 7.99, 53.17]], "largest_force_eV_per_A": 0.028}, "notes_on_the_results": {"warnings": ["Zn₃P₂'s bare levels, and so the dipole, are those of its partly filled plane, and may be far from a real surface's. So may the line-up, where the crystals hardly bond.", "Alone, the slab of Zn₃P₂ has rearranged, moving an atom of Zn by 1.2 Å. Its bare levels are that slab's, and the work is measured against it.", "Alone, the slab of Ge has rearranged, moving an atom of Ge by 1.3 Å. Its bare levels are that slab's, and the work is measured against it."]}, "run_times": ["structure search with the learned potential PET-MAD and D3 (152 atoms): 357 s on 16 vCPUs (AMD EPYC).", "r²SCAN+rVV10 potentials and edges of a bulk crystal in our DFT code, 2 runs (2 to 40 atoms): 3 to 21 s each on 16 vCPUs (AMD EPYC).", "HSE06 band edges of a bulk crystal in our DFT code (40 atoms): 12 s on 60 vCPUs (AMD EPYC).", "HSE06 band edges of a bulk crystal in our DFT code (2 atoms): 4 s on 16 vCPUs (AMD EPYC).", "r²SCAN+rVV10 relaxation of a slab in our DFT code, 5 runs (72 to 152 atoms): 58 to 529 s each on 16 vCPUs (Intel Xeon).", "r²SCAN+rVV10 single point of a slab in our DFT code, 2 runs (152 atoms): 210 to 402 s each on 60 vCPUs (Intel Xeon).", "r²SCAN+rVV10 single point of a slab in our DFT code, 3 runs (72 to 80 atoms): 66 to 130 s each on 16 vCPUs (AMD EPYC, Intel Xeon)."]}